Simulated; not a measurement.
{"formula": "Y2InSbO7", "space_group": "Imma", "property": "effective masses", "method": {"name": "r²SCAN without spin–orbit coupling or phonons, as the bare bands' conductivity masses, averaged over each edge's carriers at 300 K", "program": "The DFT code and BoltzTraP2 26.3.1", "known_error": "In our tests against HSE06 with spin–orbit coupling, r²SCAN's mean masses were 8% off for the electrons of 12 semiconductors and 13% off for the holes of nine, which were mostly too light."}, "notes": ["A carrier's mass is the harmonic mean over directions.", "The distance to the next band is the least at one k-point, among the states within 0.1 eV of the edge.", "The remaining notes are on the crystal's structure and ground state.", "The gap in r²SCAN is typically 20 to 30% too narrow, by our tests."], "values": {"electron_mass_mₑ": 0.39, "electron_masses_by_direction_mₑ": {"along b": 0.39, "along c": 0.39, "along a": 0.4}, "electron_density_of_states_mass_mₑ": 0.39, "effective_density_of_conduction_states_at_300_K_per_cm3": 6e+18, "conduction_bottom_at": "Γ", "distance_to_the_next_conduction_band_eV": 1.68, "hole_mass_mₑ": 1.3, "hole_masses_by_direction_mₑ": {"along a": 0.69, "along b": 1.5, "along c": 4.6}, "hole_density_of_states_mass_mₑ": 1.6, "effective_density_of_valence_states_at_300_K_per_cm3": 5.1e+19, "valence_top_at": "Γ", "distance_to_the_next_valence_band_eV": 0.41}, "structure": {"cell": {"a": 7.28, "b": 7.468, "c": 10.408}, "sites": [["Y", "4a", 0, 0, 0], ["Y", "4c", 0.25, 0.25, 0.25], ["In", "4d", 0.25, 0.25, 0.75], ["Sb", "4b", 0, 0, 0.5], ["O", "4e", 0, 0.25, 0.1298], ["O", "4e", 0, 0.25, 0.4342], ["O", "4e", 0, 0.25, 0.8564], ["O", "16j", 0.2011, 0.0229, 0.6252]], "relaxed_in": "r²SCAN", "starting_structure": "a guess, made by putting other elements into another crystal's structure, and relaxing or resizing it with learned potentials"}, "ground_state": {"method": "r²SCAN", "program": "dft", "energy_above_hull_meV_per_atom": 0, "magnetic_order": "none"}, "run_times": {"this_property": ["r²SCAN single point with band energies, 6 runs (22 atoms, 45 k-points): from 10 s (bands at 38 k-points) to 49 s (bands at 320 k-points) on 16 vCPUs, summing to 2.2 min.", "BoltzTraP2, band interpolation and Boltzmann transport (22 atoms, 2 bands, 346 irreducible k-points): 11 s on 4 vCPUs (Intel Xeon).", "Together these used 36 vCPU-minutes."]}}